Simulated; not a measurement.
{"film": "amorphous In–Zn oxide (In:Zn = 1:1)", "defect": "one added F", "series": "Added F atoms in amorphous In–Zn oxide (In:Zn = 1:1), from site to site", "method": "Plane-wave PAW DFT in our DFT code, at the one k-point (¼, ¼, ¼) and at the film's own fixed lattice. r²SCAN found the structures, with the middle of a smooth cutoff at 330 eV in the searches and then at 540 eV. HSE06, DD-PBE0 and HISS are single points at those structures, at 510 eV. DD-PBE0 has 1/ε∞ = 0.248 of exact exchange, by the film's calculated ε∞, and HISS is a double range-separated hybrid. An even number of electrons was relaxed without spin, and then tested for a lower magnetic state in r²SCAN, but not in the hybrids. \"HSE06, relaxed\" is no single point, but has each structure converged again in HSE06. At each charge DFT relaxed starting structures about the site. Where a first round of those gave a form of the wanted sort, with an even number of electrons, a learned potential proposed more. The lowest form of that sort was taken, which needn't be the lowest in the cell. Where hops were searched, it then settled, step by step, into any lower minimum that it reaches with its charge kept, either over less than 0.2 eV or, if that minimum is no hop away, by a way no higher than its lowest hop. The film wasn't annealed about it. Only the ion F⁻ was searched, between the film's atoms or in the place of an O that it pushes out. The first starts lay within about 3.5 Å of the chosen O, and were followed wherever they relaxed to. A hop moves the defect by over 1.5 Å, or changes which anions are bonded to each other. It keeps its charge all the way, and in r²SCAN has a barrier back of at least 0.15 eV. Ways on which the charge leaves for a band weren't aimed at, and don't count. A move of under 2.5 Å counts only if the ion both loses a metal and gains one. Changing places with an O was hardly searched. A hop may only cross the void that it's in, and leaving that can take several times as much, so the lowest doesn't show how mobile it is. A hop's barrier is r²SCAN's highest saddle over the start, with no zero-point energy or correction for images. Where it has several, those within 0.1 eV of that one were tested too, and some lower ones, as where its prefactor is large. Its rate adds the waiting time over any of them that lengthens the wait by a quarter or more in some method. An untested one may still be the slowest. A rate is along that one way, and counts no time in any minimum but the start. A hop's end may fall further. A single hop may be undone, so these aren't the activation energies of diffusion. Climbing-image nudged elastic bands (NEBs) ran towards the likeliest neighbouring minima. A saddle was sought at each hump, and any that converged was relaxed down both sides, until saddles, or NEBs with no hump, joined the two ends, or a few rounds had run. The lowest hops found are given, with each sort of end in turn. Rates are from harmonic transition-state theory with quantum modes and no thermal expansion, times Skodje and Truhlar's tunnelling factor for a parabolic barrier. A prefactor is one saddle's rate divided by exp(−barrier/kT), so it includes the zero-point energy, which the barrier leaves out. Every method's rate has r²SCAN's prefactor, in which any other mode within 15 cm⁻¹ of zero counts as 15. The modes are the whole cell's, at the lower cutoff. Structures and charges are r²SCAN's. A way that was still unjoined after a few rounds of NEBs was dropped, unless those put it under every joined hop, in which case more were run. In, Ga and Zn count as bonded to O, F or N within 2.65, 2.35 and 2.5 Å, and to Cl within 0.35 more. Two anions are bonded within 2.1 Å, or 2.3 with Cl. A metal's count of O leaves out an added O₂. Its bond to O is broken or made if it passes that length by 0.15 Å on both sides.", "film's_making": "The film is modelled by 7 cubic, periodic and stoichiometric cells of 162 atoms, with no surface and no hydrogen of their own. A learned potential cooled each from a melt, at 10 K/ps from 1,900 to 700 K, at no pressure. 5 more of this film's cells were dropped for beginning to crystallise. r²SCAN relaxed the cells to zero pressure, though a cube keeps a shear stress of about 1 GPa, and aged them: it put a vacancy (neutral, and +2) or a proton at each O, or a hydride beside each metal atom, relaxed, undid that and relaxed again, and kept any form that was over 0.04 eV lower with no O–O or metal–metal bond. A wider search can still find lower ones. A sputtered or ALD film isn't made so, and its structure may differ.", "known_errors": "At 14 sites of seven such defects in two compositions, r²SCAN's search was repeated with about twice the starts and paths. Two, of F and Cl in an O's place, found lower starts and hadn't ended. Of the others' 14 lowest barriers, eight stayed within 0.05 eV, and six fell, by 3 to 23%, so a lower hop is often missed. Converged again in cells four times as large, in r²SCAN at the lower cutoff, 13 barriers moved by 0.06 eV (root mean square; 4% of their mean), and one of them by about 20%. Another, which moves 26 atoms, didn't converge there. At the same structures, 94 r²SCAN barriers, none of them O₂'s, differed in VASP by 0.05 eV (root mean square; 4% of their mean), and the oxide ion's by 9%. Against the RPA at the same structures, 131 barriers of F, Cl, N₂ and the oxide ion differed by 8% in r²SCAN, 4% in HSE06, 5% in DD-PBE0 and 14% in HISS (root mean squares, over their mean of 1.3 eV). These defects' prefactors weren't tested, and nor was the harmonic approximation.", "lab_check": "We know of no measured barrier or rate that is surely this defect's, so these values are unchecked.", "cell": {"atoms": "In36 Zn36 O90", "side_Å": 12.82, "film's_density_g/cm³": 6.32}, "site": "cell 1, site 97, an O that was chosen at random, apart from its cell's others", "charges": [{"charge": "−1", "start": {"it_is": "a fluoride ion", "its_anions": [{"atom": "F", "its_metals_(and_how_many_O_each_has)": "In at 2.12 Å (5 O), Zn at 2.27 Å (4 O), Zn at 2.38 Å (4 O)", "Bader_charge_e": -0.81}]}, "search": "21 relaxations at neighbouring places, 17 NEBs and 18 saddles, some of which may be the same", "hops": [{"hop": "F moves to another place", "its_move_Å": 4.61, "its_metals": {"kept": "none", "lost": "InZn2", "gained": "InZn2"}, "saddles_on_the_way": 1, "film's_change": {"furthest_move": "F by 4.61 Å", "move_over_0.5_Å": "1 F, 5 O and 1 In", "bonds_broken": "3 In–O and 1 Zn–O", "bonds_made": "2 In–O and 1 Zn–O"}, "saddle": {"its_unstable_mode_moves_most": "F", "its_anions": [{"atom": "F", "its_metals_(and_how_many_O_each_has)": "Zn at 1.92 Å (3 O), Zn at 2.05 Å (4 O), In at 2.32 Å (5 O)", "Bader_charge_e": -0.8}], "atoms_within_3.5_Å_of_the_moving_F_xyz": "F 0.00 0.00 0.00; Zn -0.22 -1.20 -1.49; Zn -0.81 1.44 1.21; In 1.64 -0.44 1.58; O -0.25 0.01 2.50; O 1.83 -1.94 0.19; O 0.17 2.17 -1.56; O 1.32 1.82 1.52; O -1.35 0.03 -2.60; O -2.38 1.80 0.17; O 1.28 -0.86 -2.70; O -1.47 -2.55 -1.08; Zn -2.60 1.14 -1.66; In 1.67 2.97 -0.49; In 0.43 1.05 -3.28", "imaginary_wavenumber_cm⁻¹": 48}, "end": {"it_is": "a fluoride ion", "its_anions": [{"atom": "F", "its_metals_(and_how_many_O_each_has)": "Zn at 2.08 Å (4 O), In at 2.19 Å (4 O), Zn at 2.25 Å (4 O)", "Bader_charge_e": -0.81}]}, "end_over_the_start_eV": {"r²SCAN": 0.65, "HSE06": 0.54, "DD-PBE0": 0.55, "HISS": 0.39, "HSE06, relaxed": 0.53}, "barrier_eV": {"r²SCAN": 1.23, "HSE06": 1.09, "DD-PBE0": 1.09, "HISS": 0.88, "HSE06, relaxed": 1.09}, "barrier's_range_across_methods": {"eV": 0.35, "percent_of_their_mean": 32}, "zero-point_change_eV": 0.08, "rates": {"100 °C": {"prefactor_THz": 0.16, "log10_of_the_rate_per_second": {"r²SCAN": -5.4, "HSE06": -3.6, "DD-PBE0": -3.6, "HISS": -0.7, "HSE06, relaxed": -3.5}, "range_in_decades": 4.7}, "250 °C": {"prefactor_THz": 0.25, "log10_of_the_rate_per_second": {"r²SCAN": -0.4, "HSE06": 0.9, "DD-PBE0": 0.9, "HISS": 2.9, "HSE06, relaxed": 0.9}, "range_in_decades": 3.3}, "400 °C": {"prefactor_THz": 0.3, "log10_of_the_rate_per_second": {"r²SCAN": 2.3, "HSE06": 3.3, "DD-PBE0": 3.3, "HISS": 4.9, "HSE06, relaxed": 3.3}, "range_in_decades": 2.6}}}, {"hop": "F moves to another place", "its_move_Å": 1.59, "its_metals": {"kept": "Zn2", "lost": "In", "gained": "In"}, "saddles_on_the_way": 1, "film's_change": {"furthest_move": "O by 2.29 Å", "move_over_0.5_Å": "4 O, 1 F and 2 Zn", "bonds_broken": "2 In–O and 3 Zn–O", "bonds_made": "5 In–O and 3 Zn–O"}, "saddle": {"its_unstable_mode_moves_most": "O", "its_anions": [{"atom": "F", "its_metals_(and_how_many_O_each_has)": "Zn at 2.04 Å (3 O), Zn at 2.14 Å (4 O), In at 2.62 Å (6 O)", "Bader_charge_e": -0.82}], "moving_O's_metals": "Zn at 1.89 Å (4 O), In at 2.11 Å (6 O), In at 2.29 Å (6 O)", "atoms_within_3.5_Å_of_the_moving_O_xyz": "O 0.00 0.00 0.00; Zn 0.02 1.82 0.50; In -1.30 -1.04 1.29; In 0.24 -1.39 -1.80; O -0.32 -2.52 -0.16; Zn -1.42 1.34 -2.03; F -0.75 1.26 2.42; O 1.69 2.14 -0.79; O -1.86 2.30 -0.29; O 0.02 0.33 -3.03; O -3.03 -0.28 0.34", "imaginary_wavenumber_cm⁻¹": 83}, "end": {"it_is": "a fluoride ion", "its_anions": [{"atom": "F", "its_metals_(and_how_many_O_each_has)": "Zn at 2.05 Å (3 O), Zn at 2.09 Å (4 O), In at 2.20 Å (6 O)", "Bader_charge_e": -0.8}]}, "end_over_the_start_eV": {"r²SCAN": 0.85, "HSE06": 0.87, "DD-PBE0": 0.87, "HISS": 0.97, "HSE06, relaxed": 0.87}, "barrier_eV": {"r²SCAN": 1.39, "HSE06": 1.47, "DD-PBE0": 1.47, "HISS": 1.61, "HSE06, relaxed": 1.47}, "barrier's_range_across_methods": {"eV": 0.22, "percent_of_their_mean": 15}, "zero-point_change_eV": -0.03, "rates": {"100 °C": {"prefactor_THz": 190.0, "log10_of_the_rate_per_second": {"r²SCAN": -4.5, "HSE06": -5.6, "DD-PBE0": -5.6, "HISS": -7.4, "HSE06, relaxed": -5.5}, "range_in_decades": 2.9}, "250 °C": {"prefactor_THz": 190.0, "log10_of_the_rate_per_second": {"r²SCAN": 0.9, "HSE06": 0.1, "DD-PBE0": 0.1, "HISS": -1.2, "HSE06, relaxed": 0.2}, "range_in_decades": 2.1}, "400 °C": {"prefactor_THz": 190.0, "log10_of_the_rate_per_second": {"r²SCAN": 3.9, "HSE06": 3.3, "DD-PBE0": 3.3, "HISS": 2.2, "HSE06, relaxed": 3.3}, "range_in_decades": 1.6}}}], "barriers_of_the_other_hops_that_were_found,_in_r²SCAN_at_the_lower_cutoff_eV": [1.53, 1.72, 1.92, 1.99]}], "note_on_the_runs": "A run of rough relaxations has up to four, with the time of all and the steps of the longest.", "run_times": ["rough r²SCAN relaxations of a search, in our DFT code, 6 runs (163 atoms): 217 to 973 s each on 4 vCPUs (AMD EPYC, Intel Xeon).", "rough r²SCAN bands, with their saddles and descents, in our DFT code, 17 runs (163 atoms): 708 to 9,901 s each on 4 vCPUs (AMD EPYC, Intel Xeon).", "r²SCAN saddle search and single point, in our DFT code, 2 runs (163 atoms): 255 to 767 s each on 8 vCPUs (AMD EPYC, Intel Xeon).", "single points in HSE06, DD-PBE0, HISS, with the search for lower states, in our DFT code, 4 runs (163 atoms): 716 to 2,110 s each on 16 vCPUs (AMD EPYC, Intel Xeon).", "HSE06 saddle search and single point, in our DFT code, 2 runs (163 atoms): 1,033 to 1,912 s each on 16 vCPUs (AMD EPYC, Intel Xeon).", "r²SCAN relaxation and single point, in our DFT code, 2 runs (163 atoms): 222 to 324 s each on 8 vCPUs (AMD EPYC, Intel Xeon).", "HSE06 relaxation and single point, in our DFT code, 2 runs (163 atoms): 354 to 394 s each on 16 vCPUs (AMD EPYC).", "the whole cell's rough r²SCAN force constants, by finite differences, in our DFT code (163 atoms): 182 s on one H100.", "the whole cell's rough r²SCAN force constants, by finite differences, in our DFT code, 2 runs (163 atoms): 22,287 to 25,206 s each on 4 vCPUs (Intel Xeon)."]}